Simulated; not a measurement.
{"material": "Fd-3m LuRh₂(110) on Pnnm FeAs₂(010)", "family": "metals on semiconductors and insulators", "design": {"substrate": "FeAs2", "film": "LuRh2", "fit": 1}, "method": "One abrupt interface between two stoichiometric slabs in vacuum, at 0 K, with the film strained to the substrate. Indices are on the axes of each space group's standard setting. Each crystal was relaxed beforehand in r²SCAN+rVV10 in VASP. The learned potential PET-MAD ranked its faces and endings, and with D3 chose the arrangement, and but for magnetic metals and some other magnets set the film's thinning and inner displacements and each slab's far face, which DFT holds as they are. r²SCAN+rVV10 in our DFT code (PAW, 480 eV, dipole correction) relaxed up to 6 Å on each side of the interface, and the same atoms of each slab alone, for up to three pairs of endings. The values are those of the pair with the highest work of separation less the cost of its two cuts, which is the potential's less what the bare slabs gain in DFT. Band edges are those of the unstrained bulk crystals in HSE06, plus any spin–orbit shift from r²SCAN in VASP, lined up by the atoms' potentials in each slab's middle, and followed to the interface along any field there.", "check_against_measurements": {"summary": "The barriers were compared with published measurements on 249 pairs, whatever face was measured and with a pair's two barriers related by its measured gap, and were 0.45 eV off for electrons and 0.53 for holes (root mean square), with the largest misses on wide gaps. Their differences between two substrates under one metal beat predicting none, though for electrons only narrowly without the gaps of over 5 eV, but those between two metals on one substrate didn't: they were 0.44 eV off against 0.38, though 70% of those measured at 0.2 eV or more had the right sign. The works were compared with those of 62 pairs, mostly from liquid drops on ceramics or glass and then raised by 28% (the median by which the solid metals' calculated surface energies exceed their liquids' measured surface tensions), and were 0.76 J/m² too high on average, most of all on nitrides, SiC and diamond, and their differences were worse than predicting none (1.04 against 0.54 J/m²). The dipole is unchecked. Where two metals' barriers were calculated to differ by 0.65 eV or more, the measured difference was typically a third of that, so a ranking of metals is the calculation's, and may not hold in real contacts. The 25 electron barriers that were calculated at 0.6 eV or less, with 1.5 eV or more for holes, were 0.5 eV too low on average. About a fifth of the library was added after this comparison: most of its magnets, ordered alloys and semimetals, every crystal of over 24 atoms, and those with Pr, Nd or a noble gas. Eleven electron barriers with those metals, seven of them Cr's, were then 0.77 eV off, or 0.43 without Cr on BN, which was 2.2 eV too low. Three more were stopped unfinished.", "properties": {"electron barrier": {"bar": "missed, with an error in a change of substrate of 0.63 eV, against a bar of 0.40 and 1.31 for predicting no change", "least_change_taken_as_resolved": "0.65 eV"}, "hole barrier": {"bar": "missed, with an error in a change of substrate of 0.80 eV, against a bar of 0.40 and 1.71 for predicting no change", "least_change_taken_as_resolved": "0.8 eV"}}, "failed": {"a barrier's change between two metals on one substrate": "an error of 0.44 eV, against a bar of 0.40 and 0.38 for predicting no change", "work of separation": "an error in a change of 1.04 J/m², against a bar of 0.45 and 0.54 for predicting no change"}}, "known_limit": "Against measurements of liquid metals on crystals with a gap, this method's works of separation did worse than predicting no change. They are those of ideal, clean faces, and can be many times the measured ones, above all on diamond, SiC and nitrides. Where our DFT code holds a lanthanide's 4f shell in the core, it uses pslibrary's PAW files with an added f projector. That projector was set by agreement with VASP, so a repeat in VASP isn't wholly independent.", "warnings": ["FeAs₂ is taken to have no magnetic order, and so has no spin here, whether or not r²SCAN would give it a moment.", "The 4f electrons of Lu are held in the core, as for a trivalent atom, by pslibrary's PAW files with an added f projector that was set by agreement with VASP.", "Nothing tests how far the two crystals would react in time, or whether this interface could be grown. Other faces, endings or oxygen contents can give very different values."], "caution": "Some of these results are doubtful; see the notes after them.", "substrate": {"formula": "FeAs2", "space_group": "Pnnm", "lattice_lengths_A": [5.241, 5.952, 2.864], "face": "(010)", "cells_in_the_ending": 1, "outer_planes_before_relaxing": "As, Fe at 0.8 Å, As at 1.6 Å, As at 3.0 Å", "on_the_relaxed_bare_face": "each element's outermost atom lies at a depth of 0.0 Å for As and 1.0 Å for Fe", "hse06_gap_eV": 1.32, "r2scan_rvv10_gap_without_spin_orbit_coupling_eV": 0.52, "spin_orbit_coupling_included": true, "bare_ionisation_energy_eV": 5.91, "bare_electron_affinity_eV": 4.59}, "film": {"formula": "LuRh2", "space_group": "Fd-3m", "lattice_lengths_A": [7.389, 7.389, 7.389], "face": "(110)", "cells_in_the_ending": 1, "outer_planes_before_relaxing": "Rh, Lu₂Rh₂ at 1.3 Å, Rh₂ at 2.6 Å (the cut goes through a plane of Rh₂, and leaves it partly filled, with Rh)", "on_the_relaxed_bare_face": "each element's outermost atom lies at a depth of 0.0 Å for Rh and 1.0 Å for Lu", "note": "The lattice lengths are the unstrained crystal's, and the bare levels the strained film's.", "bare_work_function_eV": 4.16}, "fit": "2 cells of LuRh₂(110) on 5 of FeAs₂(010), with [1-10] along [100], in 75.0 Å² and 180 atoms; the film is strained by +0.3% and −3.1% in the plane and +1.7% along its normal", "values": {"electron_barrier_eV": 0.4, "hole_barrier_eV": 0.92, "work_of_separation_J_per_m2": 2.71, "shortest_distance_across_A": 2.36, "interface_dipole_eV": -0.83}, "standard_errors": {"work_of_separation_J_per_m2": 0.02, "electron_barrier_eV": 0.2, "hole_barrier_eV": 0.2, "interface_dipole_eV": 0.23, "shortest_distance_across_A": 0.01}, "definitions": {"electron_barrier_eV": "The substrate's conduction edge less the Fermi level.", "hole_barrier_eV": "The Fermi level less the substrate's valence edge.", "work_of_separation_J_per_m2": "The energy to part the interface into two relaxed slabs, with the film still strained.", "shortest_distance_across_A": "The shortest distance between an atom of the substrate and one of the film.", "interface_dipole_eV": "How far joining raises the film's levels against the substrate's, from where a common vacuum level puts them.", "standard_errors": "Rough allowances for tied endings, a field in a slab, charge in r²SCAN's bands or a semimetal's gap on the k-mesh. They aren't statistical, and leave out the method's own error."}, "search": ["the learned potential PET-MAD, with D3's dispersion, relaxed 30 placings of 3 pairs of endings, and has a work of separation of 3.15 J/m² for this one", "FeAs₂ ends, before relaxing and in one cell of its face, in As, Fe at 0.8 Å, As at 1.6 Å, As at 3.0 Å", "LuRh₂ ends, before relaxing and in one cell of its face, in Rh, Lu₂Rh₂ at 1.3 Å, Rh₂ at 2.6 Å (the cut goes through a plane of Rh₂, and leaves it partly filled, with Rh)"], "other_endings": ["in the same DFT with LuRh₂ ending in Rh₂, Lu₂Rh₂ at 1.3 Å, Rh₂ at 2.6 Å, which ranks 0.10 J/m² behind: electron barrier 0.40 eV, hole barrier 0.93 eV, dipole −0.61 eV and work of separation 2.67 J/m², with a bare work function of 4.38 eV for LuRh₂ and Rh–As nearest across (its joined cell's furthest atom, of As, moved 1.48 Å; less sure, for charge in r²SCAN's own bands, states deep in a bare slab's gap and a rearranged joined cell)", "in the same DFT with LuRh₂ ending in Lu₂Rh₂, Rh₂ at 1.3 Å, Lu₂Rh₂ at 2.6 Å, which ranks 0.36 J/m² behind: electron barrier 0.42 eV, hole barrier 0.90 eV, dipole −1.14 eV and work of separation 2.41 J/m², with a bare work function of 3.87 eV for LuRh₂ and Rh–As nearest across (its joined cell's furthest atom, of As, moved 1.10 Å; less sure, for charge in r²SCAN's own bands and states deep in a bare slab's gap)", "another pair of endings ties with the first, in this ranking or in the potential's alone, so its values could have come first"], "bonding": "shortest distance across 2.36 Å (Rh–As, the film's atom first); contacts within 1.17 times their covalent radii and 0.7 Å of both atoms' shortest: Rh–As 14.7 per nm² at 2.36–2.88 Å, Rh–Fe 8.0 per nm² at 2.59–3.08 Å, Lu–As 13.3 per nm² at 2.72–3.51 Å, Lu–Fe 5.3 per nm² at 3.10–3.31 Å", "structure": {"cell_A": [[0.0, 5.241, 0.0], [-14.318, 0.0, 0.0], [0.0, 0.0, 50.4]], "symbols": "As Fe As As Fe As As Fe As As Fe As As Fe As As Fe As As Fe As As Fe As As Fe As As Fe As As Fe As As Fe As As Fe As As Fe As As Fe As As Fe As As Fe As As Fe As As Fe As As Fe As As Fe As As Fe As As Fe As As Fe As As Fe As As Fe As As Fe As As Fe As As Fe As As Fe As As Fe As As Fe As As Fe As As Fe As As Fe As As Fe As As Fe As As Fe As As Fe As As Fe As Rh Lu Lu Rh Rh Rh Rh Lu Lu Rh Rh Rh Rh Lu Lu Rh Rh Rh Rh Lu Lu Rh Rh Rh Rh Lu Lu Rh Rh Rh Rh Lu Lu Rh Rh Rh Rh Lu Lu Rh Rh Rh Rh Lu Lu Rh Rh Rh Rh Lu Lu Rh Rh Rh Rh Lu Lu Rh Rh Rh", "substrate_atoms": 120, "positions_from_the_learned_potential_A": [[-11.45, 4.29, 7.12], [-10.02, 2.69, 8.08], [-11.45, 0.96, 8.77], [-10.02, 3.56, 10.15], [-11.45, 0.0, 10.94], [-10.02, 1.67, 11.76], [-11.45, 4.31, 13.08], [-10.02, 2.62, 13.9], [-11.45, 0.94, 14.72], [-10.02, 3.56, 16.06], [-11.45, 0.0, 16.87], [-10.02, 1.69, 17.69], [-11.45, 4.31, 19.03], [-10.02, 2.62, 19.85], [-11.45, 0.94, 20.67], [-10.02, 3.56, 22.01], [-11.45, 0.0, 22.83], [-10.02, 1.69, 23.64], [-11.47, 4.28, 24.92], [-10.03, 2.62, 25.73], [-11.48, 0.93, 26.51], [-10.07, 3.7, 27.74], [-11.48, 0.04, 28.66], [-10.01, 1.73, 29.13], [-8.59, 4.29, 7.12], [-7.16, 2.69, 8.08], [-8.59, 0.96, 8.77], [-7.16, 3.56, 10.15], [-8.59, 0.0, 10.94], [-7.16, 1.67, 11.76], [-8.59, 4.31, 13.08], [-7.16, 2.62, 13.9], [-8.59, 0.94, 14.72], [-7.16, 3.56, 16.06], [-8.59, 0.0, 16.87], [-7.16, 1.69, 17.69], [-8.59, 4.31, 19.03], [-7.16, 2.62, 19.85], [-8.59, 0.94, 20.67], [-7.16, 3.56, 22.01], [-8.59, 0.0, 22.83], [-7.16, 1.69, 23.64], [-8.59, 4.29, 24.94], [-7.19, 2.61, 25.82], [-8.59, 0.92, 26.57], [-7.25, 3.63, 27.87], [-8.72, 5.2, 28.74], [-7.31, 1.16, 30.31], [-5.72, 4.29, 7.12], [-4.3, 2.69, 8.08], [-5.72, 0.96, 8.77], [-4.29, 3.56, 10.15], [-5.72, 0.0, 10.94], [-4.29, 1.67, 11.76], [-5.73, 4.31, 13.08], [-4.3, 2.62, 13.9], [-5.73, 0.94, 14.72], [-4.3, 3.56, 16.06], [-5.73, 0.0, 16.87], [-4.3, 1.69, 17.69], [-5.73, 4.31, 19.03], [-4.3, 2.62, 19.85], [-5.73, 0.94, 20.67], [-4.3, 3.56, 22.01], [-5.73, 0.0, 22.83], [-4.3, 1.69, 23.64], [-5.73, 4.3, 24.99], [-4.3, 2.63, 25.86], [-5.77, 0.94, 26.66], [-4.31, 3.84, 27.92], [-6.04, 5.22, 28.76], [-4.34, 1.25, 29.54], [-2.86, 4.29, 7.12], [-1.43, 2.69, 8.08], [-2.86, 0.96, 8.77], [-1.43, 3.56, 10.15], [-2.86, 0.0, 10.94], [-1.43, 1.67, 11.76], [-2.86, 4.31, 13.08], [-1.43, 2.62, 13.9], [-2.86, 0.94, 14.72], [-1.43, 3.56, 16.06], [-2.86, 0.0, 16.87], [-1.43, 1.69, 17.69], [-2.86, 4.31, 19.03], [-1.43, 2.62, 19.85], [-2.86, 0.94, 20.67], [-1.43, 3.56, 22.01], [-2.86, 0.0, 22.83], [-1.43, 1.69, 23.64], [-2.86, 4.3, 25.0], [-1.41, 2.62, 25.8], [-2.83, 0.95, 26.65], [-1.3, 3.58, 27.93], [-2.54, 5.22, 28.78], [-1.24, 1.62, 29.6], [-14.31, 4.29, 7.12], [-12.89, 2.69, 8.08], [-14.31, 0.96, 8.77], [-12.88, 3.56, 10.15], [-14.32, 0.0, 10.94], [-12.88, 1.67, 11.76], [0.0, 4.31, 13.08], [-12.89, 2.62, 13.9], [0.0, 0.94, 14.72], [-12.89, 3.56, 16.06], [0.0, 0.0, 16.87], [-12.89, 1.69, 17.69], [0.0, 4.31, 19.03], [-12.89, 2.62, 19.85], [0.0, 0.94, 20.67], [-12.89, 3.56, 22.01], [0.0, 0.0, 22.83], [-12.89, 1.69, 23.64], [-0.01, 4.29, 24.95], [-12.88, 2.62, 25.76], [-14.3, 0.92, 26.56], [-12.87, 3.59, 27.86], [-14.16, 5.24, 28.68], [-12.85, 1.69, 29.49], [-3.39, 3.77, 43.28], [-0.95, 3.77, 42.13], [-2.96, 1.14, 42.24], [-5.48, 2.45, 42.07], [-5.49, 5.08, 42.07], [-0.19, 1.15, 40.95], [-3.75, 3.77, 40.75], [-4.62, 1.15, 39.53], [-6.4, 3.77, 39.51], [-1.92, 5.08, 39.53], [-1.93, 2.45, 39.53], [-3.69, 3.77, 38.16], [-0.12, 1.15, 38.25], [-1.02, 3.77, 36.88], [-2.82, 1.15, 36.88], [-5.5, 2.46, 36.88], [-5.5, 5.08, 36.88], [-0.13, 1.17, 35.57], [-3.74, 3.75, 35.51], [-4.67, 1.15, 34.28], [-6.45, 3.76, 34.18], [-1.92, 5.11, 34.28], [-1.87, 2.49, 34.21], [-3.65, 3.82, 32.89], [-0.05, 1.1, 32.88], [-0.83, 3.88, 31.2], [-2.78, 1.18, 31.86], [-5.52, 2.49, 31.79], [-5.35, 5.11, 31.42], [-3.67, 3.49, 30.22], [-10.55, 3.77, 43.28], [-8.11, 3.77, 42.13], [-10.12, 1.14, 42.24], [-12.64, 2.45, 42.07], [-12.65, 5.08, 42.07], [-7.35, 1.15, 40.95], [-10.91, 3.77, 40.75], [-11.78, 1.15, 39.53], [-13.56, 3.77, 39.51], [-9.08, 5.08, 39.53], [-9.09, 2.45, 39.53], [-10.85, 3.77, 38.16], [-7.27, 1.15, 38.25], [-8.18, 3.77, 36.88], [-9.98, 1.15, 36.88], [-12.66, 2.46, 36.88], [-12.66, 5.08, 36.88], [-7.31, 1.19, 35.56], [-10.9, 3.73, 35.54], [-11.82, 1.18, 34.3], [-13.62, 3.8, 34.15], [-9.11, 5.09, 34.32], [-9.08, 2.48, 34.14], [-10.95, 3.89, 32.96], [-7.33, 0.99, 32.86], [-7.97, 3.75, 31.31], [-10.04, 1.04, 31.77], [-12.62, 2.51, 31.69], [-12.66, 5.1, 31.22], [-10.53, 3.69, 30.4]], "relaxed_positions_A": [[-11.45, 4.29, 7.12], [-10.02, 2.69, 8.08], [-11.45, 0.96, 8.77], [-10.02, 3.56, 10.15], [-11.45, 0.0, 10.94], [-10.02, 1.67, 11.76], [-11.45, 4.31, 13.08], [-10.02, 2.62, 13.9], [-11.45, 0.94, 14.72], [-10.02, 3.56, 16.06], [-11.45, 0.0, 16.87], [-10.02, 1.69, 17.69], [-11.45, 4.31, 19.03], [-10.02, 2.62, 19.85], [-11.45, 0.94, 20.67], [-10.02, 3.56, 22.01], [-11.45, 0.0, 22.83], [-10.02, 1.69, 23.64], [-11.47, 4.29, 24.93], [-10.03, 2.62, 25.74], [-11.46, 0.93, 26.54], [-10.06, 3.66, 27.77], [-11.46, 0.05, 28.67], [-9.96, 1.75, 29.2], [-8.59, 4.29, 7.12], [-7.16, 2.69, 8.08], [-8.59, 0.96, 8.77], [-7.16, 3.56, 10.15], [-8.59, 0.0, 10.94], [-7.16, 1.67, 11.76], [-8.59, 4.31, 13.08], [-7.16, 2.62, 13.9], [-8.59, 0.94, 14.72], [-7.16, 3.56, 16.06], [-8.59, 0.0, 16.87], [-7.16, 1.69, 17.69], [-8.59, 4.31, 19.03], [-7.16, 2.62, 19.85], [-8.59, 0.94, 20.67], [-7.16, 3.56, 22.01], [-8.59, 0.0, 22.83], [-7.16, 1.69, 23.64], [-8.58, 4.29, 24.96], [-7.19, 2.61, 25.84], [-8.6, 0.93, 26.6], [-7.25, 3.61, 27.93], [-8.74, 5.18, 28.76], [-7.32, 1.12, 30.37], [-5.72, 4.29, 7.12], [-4.3, 2.69, 8.08], [-5.72, 0.96, 8.77], [-4.29, 3.56, 10.15], [-5.72, 0.0, 10.94], [-4.29, 1.67, 11.76], [-5.73, 4.31, 13.08], [-4.3, 2.62, 13.9], [-5.73, 0.94, 14.72], [-4.3, 3.56, 16.06], [-5.73, 0.0, 16.87], [-4.3, 1.69, 17.69], [-5.73, 4.31, 19.03], [-4.3, 2.62, 19.85], [-5.73, 0.94, 20.67], [-4.3, 3.56, 22.01], [-5.73, 0.0, 22.83], [-4.3, 1.69, 23.64], [-5.72, 4.3, 25.01], [-4.29, 2.63, 25.87], [-5.75, 0.95, 26.67], [-4.28, 3.83, 27.98], [-6.03, 5.23, 28.75], [-4.34, 1.27, 29.58], [-2.86, 4.29, 7.12], [-1.43, 2.69, 8.08], [-2.86, 0.96, 8.77], [-1.43, 3.56, 10.15], [-2.86, 0.0, 10.94], [-1.43, 1.67, 11.76], [-2.86, 4.31, 13.08], [-1.43, 2.62, 13.9], [-2.86, 0.94, 14.72], [-1.43, 3.56, 16.06], [-2.86, 0.0, 16.87], [-1.43, 1.69, 17.69], [-2.86, 4.31, 19.03], [-1.43, 2.62, 19.85], [-2.86, 0.94, 20.67], [-1.43, 3.56, 22.01], [-2.86, 0.0, 22.83], [-1.43, 1.69, 23.64], [-2.85, 4.31, 25.01], [-1.4, 2.61, 25.81], [-2.81, 0.95, 26.68], [-1.31, 3.56, 27.98], [-2.53, 5.25, 28.81], [-1.24, 1.63, 29.61], [-14.31, 4.29, 7.12], [-12.89, 2.69, 8.08], [-14.31, 0.96, 8.77], [-12.88, 3.56, 10.15], [-14.32, 0.0, 10.94], [-12.88, 1.67, 11.76], [0.0, 4.31, 13.08], [-12.89, 2.62, 13.9], [0.0, 0.94, 14.72], [-12.89, 3.56, 16.06], [0.0, 0.0, 16.87], [-12.89, 1.69, 17.69], [0.0, 4.31, 19.03], [-12.89, 2.62, 19.85], [0.0, 0.94, 20.67], [-12.89, 3.56, 22.01], [0.0, 0.0, 22.83], [-12.89, 1.69, 23.64], [-0.0, 4.29, 24.97], [-12.87, 2.61, 25.78], [-14.3, 0.92, 26.58], [-12.85, 3.58, 27.91], [-14.15, 5.25, 28.68], [-12.83, 1.65, 29.54], [-3.44, 3.77, 43.35], [-1.0, 3.77, 42.2], [-3.01, 1.14, 42.32], [-5.53, 2.45, 42.14], [-5.54, 5.08, 42.15], [-0.24, 1.15, 41.03], [-3.8, 3.77, 40.83], [-4.67, 1.15, 39.61], [-6.45, 3.77, 39.58], [-1.98, 5.08, 39.6], [-1.98, 2.45, 39.6], [-3.75, 3.77, 38.24], [-0.17, 1.15, 38.32], [-1.07, 3.77, 36.95], [-2.87, 1.15, 36.95], [-5.55, 2.46, 36.95], [-5.55, 5.08, 36.95], [-0.19, 1.18, 35.66], [-3.77, 3.75, 35.6], [-4.71, 1.15, 34.34], [-6.49, 3.76, 34.24], [-1.97, 5.12, 34.35], [-1.92, 2.51, 34.28], [-3.68, 3.84, 32.98], [-0.08, 1.13, 32.99], [-0.86, 3.87, 31.25], [-2.79, 1.16, 31.89], [-5.52, 2.48, 31.91], [-5.37, 5.1, 31.43], [-3.69, 3.47, 30.32], [-10.6, 3.77, 43.35], [-8.16, 3.77, 42.2], [-10.17, 1.14, 42.32], [-12.69, 2.45, 42.14], [-12.7, 5.08, 42.15], [-7.4, 1.15, 41.03], [-10.96, 3.77, 40.83], [-11.83, 1.15, 39.61], [-13.61, 3.77, 39.58], [-9.13, 5.08, 39.6], [-9.14, 2.45, 39.6], [-10.9, 3.77, 38.24], [-7.32, 1.15, 38.32], [-8.23, 3.77, 36.95], [-10.03, 1.15, 36.95], [-12.71, 2.46, 36.95], [-12.71, 5.08, 36.95], [-7.36, 1.17, 35.64], [-10.97, 3.73, 35.62], [-11.86, 1.17, 34.36], [-13.68, 3.82, 34.23], [-9.16, 5.07, 34.39], [-9.14, 2.47, 34.23], [-11.0, 3.85, 33.06], [-7.37, 0.99, 32.96], [-7.97, 3.7, 31.37], [-10.04, 1.02, 31.82], [-12.65, 2.51, 31.73], [-12.68, 5.1, 31.38], [-10.55, 3.7, 30.5]], "largest_force_eV_per_A": 0.043}, "notes_on_the_results": {"warnings": ["Alone, the slab of FeAs₂ has states deep in its gap, as a face that isn't fully reconstructed does. Its bare levels, the dipole and the work may therefore be far from a real surface's, and so may the line-up where the crystals hardly bond.", "The Fermi level has reached r²SCAN's own conduction band, whose carriers hold it back, so the barriers are less sure. The edges are read just behind the relaxed atoms."]}, "run_times": ["structure search with the learned potential PET-MAD and D3 (180 atoms): 413 s on 16 vCPUs (AMD EPYC).", "r²SCAN+rVV10 potentials and edges of a bulk crystal in our DFT code (6 atoms): 11 s on 16 vCPUs (AMD EPYC).", "HSE06 band edges of a bulk crystal in our DFT code (6 atoms): 8 s on 16 vCPUs (AMD EPYC).", "r²SCAN+rVV10 relaxation of a slab in our DFT code, 9 runs (60 to 180 atoms): 340 to 31,799 s each on 16 vCPUs (Intel Xeon).", "r²SCAN+rVV10 single point of a slab in our DFT code, 3 runs (180 atoms): 869 to 1,950 s each on 60 vCPUs (AMD EPYC, Intel Xeon).", "r²SCAN+rVV10 relaxation of a slab in our DFT code (120 atoms): 254 s on 16 vCPUs (AMD EPYC).", "r²SCAN+rVV10 single point of a slab in our DFT code (120 atoms): 102 s on 16 vCPUs (AMD EPYC).", "r²SCAN+rVV10 single point of a slab in our DFT code, 3 runs (60 atoms): 210 to 240 s each on 16 vCPUs (Intel Xeon)."]}